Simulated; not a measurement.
{"material": "Cmcm BaPdS₂(110) on P-3m1 GeSb₄Te₇(0001)", "family": "junctions of semiconductors and insulators", "design": {"substrate": "GeSb4Te7", "film": "BaPdS2", "fit": 1}, "method": "Our DFT code. r²SCAN+rVV10 with PAW at 480 eV and a dipole correction, on two stoichiometric slabs that meet at one interface, in vacuum. A metal's slab is about 12 Å thick, and another's about 18 to 22 Å, or less in the densest crystals. The learned potential PET-MAD, with D3, thins the strained film, relaxes each slab's far face, and searches the placings of a few stored endings. It moves a magnetic metal, and some other magnets, only as a whole, and those thin as a usual metal does. For up to three pairs of endings, DFT then relaxes up to 6 Å on each side of the interface, with the rest of the film rigid, and the same atoms of each slab alone. The values are those of the pair with the highest work of separation less the cost of its two cuts, which is the potential's less what the bare slabs gain in DFT. Band edges are the unstrained bulk crystals' in HSE06, plus spin–orbit shifts from r²SCAN in VASP where an element is as heavy as Cu (in a magnet, only with Se, Br, Te or I). They are lined up by the atoms' potentials in each slab's middle, and followed to the interface along any field there. Where a metal's carriers enter r²SCAN's own bands, they are read just behind the relaxed atoms. The crystals were relaxed once beforehand in VASP's r²SCAN+rVV10, and PET-MAD ranked their faces.", "check_against_measurements": {"summary": "The valence offsets were compared with published measurements on 103 pairs, whatever face was measured, and the conduction offsets on 40, many of them derived from measured gaps. They were 0.91 and 0.93 eV off (root mean square). Half of the valence offsets were within 0.38 eV, but 19 missed by over 1 eV, and the worst by 3.9 eV. Sorted afterwards, those with a face that is said to be made neutral by a partly filled plane, or with a warning of a field, did no better than predicting no change, and those with a gap of over 6 eV were about 1.2 eV off. The work and the dipole are unchecked. About a fifth of the library was added after this comparison: most of its magnets, ordered alloys and semimetals, every crystal of over 24 atoms, and those with Pr, Nd or a noble gas.", "properties": {"valence offset": {"bar": "missed, with a mean error in a change of 0.92 eV, against a bar of 0.35 and 1.76 for predicting no change", "least_change_taken_as_resolved": "0.95 eV"}, "conduction offset": {"bar": "missed, with a mean error in a change of 0.70 eV, against a bar of 0.35 and 1.42 for predicting no change", "least_change_taken_as_resolved": "0.95 eV"}}}, "no_result": "The band edges of bulk GeSb₄Te₇ couldn't be calculated, so no DFT was run on the interface. The electrons did not reach self-consistency.", "run_times": ["structure search with the learned potential PET-MAD and D3 (236 atoms): 272 s on 16 vCPUs (AMD EPYC).", "r²SCAN+rVV10 potentials and edges of a bulk crystal in our DFT code, 2 runs (8 to 12 atoms): 9 to 17 s each on 16 vCPUs (AMD EPYC, Intel Xeon).", "HSE06 band edges of a bulk crystal in our DFT code, 2 runs (8 to 12 atoms): 12 to 36 s each on 16 vCPUs (AMD EPYC)."]}